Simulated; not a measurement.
{"property": "ideal tensile strength", "host": "GaSb", "host_structure": "zinc-blende", "load": "tension along [1 0 0]", "hydrostatic_pressure_GPa": 8, "series": ["The ideal strength of zinc-blende GaSb in tension along [1 0 0], by pressure"], "definition": "The crystal is stretched along [1 0 0], which is z, with its atoms and the other five stresses relaxed. The x axis is along [0 1 0]. The pressure, which is negative in tension, is applied first and kept. Strains are from that state, and stresses are beyond it. The ideal strength is the first peak of the true stress against the engineering strain, along a path that keeps the cell's periodicity and the symmetry that the load leaves. It is an upper bound for a crystal with no defects, and real ones usually fail far below it.", "method": "r²SCAN, PBEsol and RPBE each relaxed the crystal and followed its own path, in VASP 6.6.1 (a patched build), in a cell of 2 atoms with 4,096 k-points and Gaussian smearing of 0.1 eV. All values are from plane waves to 600 eV and the PAW datasets Ga_h and Sb_d_GW. Stresses were corrected for the basis's Pulay stress. An optimiser of ours relaxed whatever the load's symmetry leaves free, until what was left should change the stress by about 1% or 0.02 GPa, though a point, even the peak, can be some 6% high where the crystal is about to give way. The highest point was then nudged, within that symmetry, and relaxed again more tightly. A fall of under 2% or 0.03 GPa isn't counted as a peak. The peak is the highest calculated point, so its strain can be off by half a step, and its stress can be about 2% low. HSE06 is a single point at r²SCAN's peak, on 125 k-points. Its stress is the slope of its energy along that path, with r²SCAN's change to the finer mesh added, so it only estimates its own peak. The runs had no spin, and at the highest stress a start from parallel moments found no lower state. r²SCAN's path was tested near its highest stress, and further back if it was unstable there. The test took the phonons by finite displacements (Phonopy), at the 8 wavevectors of a supercell of 16 atoms with 125 k-points, and long waves in every direction from the elastic constants under that stress. It misses instabilities at other wavevectors, and any that has healed by that strain. Wavevectors are in the conventional cell's reciprocal vectors. Gaps are those on the k-mesh. There is no spin–orbit coupling, zero-point motion or temperature.", "known_errors": "Values of this sort haven't been checked against measurements. In a sample of cases, a finer k-mesh with less smearing moved most peaks by under 1%, but several metals' by up to 7%. Where a curve pauses, the mesh can also decide whether that pause counts as the first peak, and so change the value severalfold. Single points in a second code, our DFT code, on the same structures gave most peak stresses within 2%, and all over 1 GPa within 6%. Where PBEsol's peak was estimated in the same way as HSE06's, as a test, it missed that functional's own by 1% at the median, but by over 10% in a few cases.", "doubts": ["Some of these results are doubtful; see the notes after them."], "peak_stress_GPa": {"r2SCAN": 17.0, "PBEsol": 13.8, "RPBE": 13.1, "HSE06": 17.1}, "agreement": "The methods span 4 GPa, or 26% of their mean size.", "strain_at_the_peak_percent": {"r2SCAN": 25.0, "PBEsol": 22.5, "RPBE": 23.8}, "how_the_path_ends": {"r2SCAN, PBEsol and RPBE": "The stress passes through a smooth peak."}, "earlier_instability": "In r²SCAN the path becomes unstable at about 19.8% strain and 15.4 GPa, which is 91% of its highest stress, by a long elastic wave that runs along about (0.7, -0.7, 0) in x, y and z and moves the atoms along (0.7, 0.7, 0). Beyond that the crystal would leave this path. It may fail there, or turn into a less symmetric form that carries more, which wasn't followed.", "unstrained_crystal": {"space_group": "F-43m (216)", "conventional_cell_to_which_the_indices_refer": {"r2SCAN": {"a_ang": 5.905}, "PBEsol": {"a_ang": 5.879}, "RPBE": {"a_ang": 5.995}}, "structure_r2SCAN": {"cell_ang": [[2.952, 2.952, 0.0], [0.0, 2.952, 2.952], [2.952, 0.0, 2.952]], "atoms_ang": ["Ga 0.000 0.000 0.000", "Sb 1.476 1.476 1.476"]}}, "path_r2SCAN": {"columns": ["strain_percent", "stress_GPa", "enthalpy_meV_per_atom", "volume_change_percent", "strain_along_x_percent", "strain_along_y_percent", "the_Ga–Sb_bond_that_stretches_most_ang", "gap_eV"], "rows": ["0.0 | 0.0 | 0.0 | 0.0 | 0.0 | 0.0 | 2.557 | 0.93", "1.0 | 0.71 | 0.6 | 0.3 | -0.4 | -0.4 | 2.559 | 0.87", "2.5 | 1.83 | 3.6 | 0.7 | -0.9 | -0.9 | 2.563 | 0.77", "5.0 | 3.82 | 14.6 | 1.4 | -1.7 | -1.7 | 2.571 | 0.61", "7.5 | 5.96 | 33.4 | 2.2 | -2.5 | -2.5 | 2.581 | 0.46", "10.0 | 8.15 | 60.1 | 3.1 | -3.2 | -3.2 | 2.593 | 0.24", "12.5 | 10.3 | 94.7 | 4.1 | -3.8 | -3.8 | 2.606 | 0.0", "15.0 | 12.3 | 136.4 | 5.0 | -4.4 | -4.4 | 2.62 | 0.0", "17.5 | 14.1 | 184.6 | 5.9 | -5.1 | -5.1 | 2.634 | 0.0", "20.0 | 15.5 | 238.1 | 6.7 | -5.7 | -5.7 | 2.648 | 0.0", "22.5 | 16.5 | 294.9 | 7.3 | -6.4 | -6.4 | 2.662 | 0.0", "25.0 | 17.0 | 353.5 | 7.6 | -7.2 | -7.2 | 2.675 | 0.0", "26.2 | 16.8 | 382.7 | 7.5 | -7.7 | -7.7 | 2.68 | 0.0", "27.5 | 16.4 | 410.8 | 7.2 | -8.3 | -8.3 | 2.684 | 0.0"]}, "tests_of_stability_r2SCAN": {"columns": ["strain_percent", "lowest_phonon", "stiffness_of_the_softest_long_wave_GPa"], "rows": ["15.0 | 0.71 THz at q = (0.5, 0.5, -0.5) | 5.2", "20.0 | 0.35 THz at q = (0.5, 0.5, -0.5) | -0.2", "22.5 | 0.47i THz at q = (0.5, 0.5, -0.5) | -2.5"]}, "path_PBEsol_strain_percent_and_stress_GPa": "0.0 0.0; 1.0 0.63; 2.5 1.64; 5.0 3.46; 7.5 5.4; 10.0 7.34; 12.5 9.2; 15.0 11.0; 17.5 12.3; 20.0 13.3; 22.5 13.8; 23.8 13.6; 25.0 13.0", "path_RPBE_strain_percent_and_stress_GPa": "0.0 0.01; 1.0 0.6; 2.5 1.54; 5.0 3.23; 7.5 5.0; 10.0 6.78; 12.5 8.47; 15.0 10.1; 17.5 11.4; 20.0 12.3; 22.5 13.0; 23.8 13.1; 25.0 13.0; 25.6 12.7; 26.2 12.4; 27.5 11.5", "at_the_highest_stress_r2SCAN": {"space_group": "I-4m2 (119)", "stresses_xx_yy_zz_yz_xz_xy_GPa_tension_positive": [0.0, 0.0, 17.0, 0.0, 0.0, 0.0], "bonds_in_the_cell_with_their_lengths_unstrained_and_here_ang": ["4 Ga–Sb: 2.56 to 2.68"], "structure": {"cell_ang": [[2.74, 2.74, 0.0], [0.0, 2.74, 3.691], [2.74, 0.0, 3.691]], "atoms_ang": ["Ga 0.000 0.000 0.000", "Sb 1.370 1.370 1.845"]}}, "gaps_there_on_HSE06's_mesh_eV": {"HSE06": 0.0, "r2SCAN": 0.0}, "notes_on_the_results": {"doubts": ["HSE06's estimate is rough, since on its coarser k-mesh the same estimate of r²SCAN's own stress is 13% off."]}, "run_times": ["r²SCAN relaxation of the crystal, in VASP, 2 runs (2 atoms): 147 to 235 s each on 16 vCPUs (AMD EPYC).", "r²SCAN relaxations along the path, in VASP (2 atoms): 1,070 s on 16 vCPUs (AMD EPYC).", "r²SCAN single point at the peak, and a trial of moments, in VASP (2 atoms): 246 s on 16 vCPUs (Intel Xeon).", "HSE06 single point at the peak, in VASP (2 atoms): 2,306 s on 32 vCPUs (AMD EPYC).", "r²SCAN single point at the peak, in VASP (2 atoms): 30 s on 16 vCPUs (AMD EPYC).", "r²SCAN phonons and stiffness of the unstrained crystal, in VASP (32 atoms): 6,868 s on 32 vCPUs (Intel Xeon).", "r²SCAN phonons and stiffness of the strained crystal, in VASP, 3 runs (16 atoms): 2,185 to 4,727 s each on 32 vCPUs (AMD EPYC, Intel Xeon).", "PBEsol relaxation of the crystal, in VASP (2 atoms): 56 s on 16 vCPUs (AMD EPYC).", "PBEsol relaxations along the path, in VASP (2 atoms): 490 s on 16 vCPUs (AMD EPYC).", "RPBE relaxation of the crystal, in VASP (2 atoms): 40 s on 16 vCPUs (AMD EPYC).", "RPBE relaxations along the path, in VASP (2 atoms): 396 s on 16 vCPUs (AMD EPYC)."]}